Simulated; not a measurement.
{"formula": "La20Co8C12Te7", "space_group": "Fm-3m", "property": "altermagnetism and spin splitting", "method": {"name": "r²SCAN", "program": "dft", "known_error": "Its classing of a given order agreed with a second analysis for all 137 antiferromagnets in our tests, so it is as sure as the calculated order and structure."}, "notes": ["These values belong to the calculated collinear order, which may well not be the real one, and another order would have others.", "The values leave out spin–orbit coupling.", "The remaining notes are on the crystal's structure and ground state.", "In an intermetallic compound, boride, carbide or silicide of a transition metal, the gap in r²SCAN can be too wide as well as too narrow.", "r²SCAN can choose the wrong magnetic order, or give one to a crystal that really has none."], "caution": "The crystal's structure or ground state is in some doubt; see the notes after the results.", "structure": {"cell": {"a": 16.336}, "sites": [["La", "32f", 0.3634, 0.3634, 0.3634], ["La", "48h", 0, 0.1724, 0.1724], ["Co", "32f", 0.1902, 0.1902, 0.1902], ["C", "48g", 0.1124, 0.25, 0.25], ["Te", "4a", 0, 0, 0], ["Te", "24e", 0.2864, 0, 0]], "relaxed_in": "r²SCAN", "starting_structure": "a guess, made by putting other elements into another crystal's structure, and relaxing or resizing it with learned potentials"}, "values": {"is_altermagnet": false, "largest_spin_moment_within_a_sphere_μB": 0.2}, "ground_state": {"method": "r²SCAN", "program": "dft", "energy_above_hull_meV_per_atom": 0, "magnetic_order": "antiferromagnetic"}, "notes_on_the_results": {"notes": ["In the calculated order, spins are parallel out to 2.76 Å, and opposed in all of the Co–Co pairs at 6.21 Å and in all at 6.80 Å. The real crystal's pattern can be another.", "It isn't an altermagnet, since an inversion takes one spin's atoms to the other's, which makes the two spins' bands the same at every k-point. None of the orders that were searched is one.", "The remaining notes are on the crystal's structure and ground state.", "The ground state's band edges weren't searched for again with spin–orbit coupling, so its gap with that may be too wide."]}}